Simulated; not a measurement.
{"material": "amorphous Si₁₈Sb₁₇Ge₁₀Se₃₉S₁₅.₉", "family": "chalcogenide glasses", "design": {"Ge": 10, "As": 0, "Sb": 17, "Si": 18, "Ga": 0, "chalcogens": {"Se": 71, "S": 29}}, "nominal_atomic_percent": {"Si": 18, "Sb": 17, "Ge": 10, "Se": 39.05, "S": 15.95}, "method": "One small cell of this glass, which a learned potential quenched from the melt. r²SCAN-D3 in the DFT code relaxed the atoms without spin, in a cell whose volume the potential had set, and HSE06 was run on the result. A gap lies between a cell's highest filled and lowest empty levels at Γ. The gap without tail states leaves about four orbitals per hundred atoms out of each band. The formation energy is from the elements' crystals, with no correction. The quench is many orders of magnitude faster than any real melt's, and the glass has no hydrogen or pores, so a deposited film may be denser or lighter. This composition may crystallise or unmix when it is really melted. In tests r²SCAN-D3 lowered the potential's resting cells by 20 to 75 meV/atom, so the potential's structures are approximate.", "check_against_measurements": "None of these values has been checked against measurements.", "atoms_in_the_cell": {"Ge": 8, "S": 13, "Sb": 14, "Se": 32, "Si": 15}, "shows_crystalline_order": false, "formation_energy_ev_per_atom": -0.305, "r2scan_gap_ev": 1.232, "r2scan_gap_without_tail_states_ev": 1.96, "hse06_gap_ev": 1.619, "hse06_gap_without_tail_states_ev": 2.382, "relaxation": {"converged": true, "steps": 24, "energy_change_ev": -2.604, "largest_force_left_ev_per_angstrom": 0.048}, "structure_from_the_learned_potential": {"cubic_cell_side_angstrom": 13.576, "positions_angstrom": {"Ge": [[6.701, 10.153, 5.317], [5.506, 11.882, 1.174], [12.936, 6.824, 0.552], [4.101, 9.905, 9.002], [13.036, 11.519, 10.381], [13.188, 9.794, 5.409], [1.24, 8.35, 1.056], [0.822, 2.175, 10.427]], "S": [[1.727, 4.039, 1.863], [11.395, 1.881, 7.398], [12.738, 2.297, 0.78], [13.5, 4.162, 5.589], [5.71, 7.725, 11.682], [1.98, 2.249, 12.37], [9.167, 9.219, 5.209], [0.045, 9.457, 11.327], [5.001, 3.988, 3.116], [8.218, 6.237, 9.879], [3.433, 10.805, 3.572], [11.744, 10.129, 7.258], [4.026, 1.429, 1.373]], "Sb": [[8.951, 7.363, 1.756], [4.794, 13.099, 11.215], [11.197, 10.335, 1.851], [0.431, 10.537, 2.348], [8.128, 10.242, 11.074], [1.725, 12.134, 0.285], [10.996, 8.116, 3.755], [6.343, 6.039, 13.444], [3.201, 6.253, 8.403], [10.835, 8.358, 13.36], [9.923, 4.64, 1.507], [8.542, 5.365, 7.342], [7.949, 4.346, 11.645], [2.22, 9.621, 12.425]], "Se": [[7.951, 2.866, 7.899], [7.217, 11.384, 3.094], [4.311, 1.237, 9.296], [4.264, 11.282, 6.906], [6.874, 1.069, 11.806], [12.057, 1.809, 10.687], [4.89, 4.769, 9.69], [3.232, 4.676, 6.361], [9.641, 12.301, 10.621], [10.295, 4.906, 12.52], [2.797, 7.242, 2.515], [12.28, 5.442, 2.391], [11.064, 5.458, 7.938], [9.915, 0.937, 0.136], [8.648, 12.113, 7.263], [5.086, 9.466, 0.789], [5.814, 8.083, 4.212], [0.835, 11.929, 5.646], [1.861, 12.169, 9.733], [7.572, 1.447, 2.387], [9.96, 3.693, 4.869], [4.253, 4.543, 13.036], [5.189, 0.607, 4.824], [12.846, 12.478, 12.881], [6.152, 11.378, 9.696], [1.527, 1.296, 6.868], [0.212, 5.35, 12.406], [7.8, 11.4, 13.479], [5.516, 7.845, 7.999], [1.651, 8.552, 6.113], [10.816, 12.515, 4.554], [0.876, 4.304, 9.237]], "Si": [[2.602, 10.525, 5.567], [5.401, 1.884, 2.932], [8.988, 13.535, 5.506], [3.758, 3.553, 1.435], [9.482, 2.065, 6.428], [10.192, 10.889, 6.066], [11.615, 3.808, 6.488], [12.002, 1.039, 12.8], [7.194, 13.476, 4.01], [6.101, 6.672, 9.901], [2.119, 0.731, 9.01], [8.575, 13.257, 12.356], [1.376, 3.586, 7.106], [4.254, 8.951, 2.835], [0.764, 3.487, 0.027]]}}, "structure_relaxed_by_dft": {"cubic_cell_side_angstrom": 13.576, "positions_angstrom": {"Ge": [[6.618, 10.394, 5.253], [5.75, 12.034, 1.064], [13.016, 6.721, 0.581], [3.21, 9.726, 8.573], [13.192, 11.325, 10.334], [12.893, 9.699, 5.843], [1.364, 8.193, 0.976], [0.899, 2.017, 10.501]], "S": [[1.705, 3.783, 1.972], [11.402, 2.122, 7.368], [12.888, 1.755, 1.06], [0.258, 4.146, 5.694], [5.938, 7.882, 11.518], [1.981, 2.119, 12.445], [8.741, 9.473, 5.684], [0.241, 9.276, 11.17], [5.009, 4.365, 2.856], [8.48, 6.811, 9.365], [3.291, 10.827, 3.659], [11.379, 10.415, 7.634], [4.437, 1.874, 0.88]], "Sb": [[8.999, 7.185, 1.312], [5.125, 12.899, 11.186], [11.122, 10.015, 1.71], [0.268, 10.032, 2.501], [8.08, 9.995, 10.902], [1.512, 11.871, 0.625], [10.734, 7.783, 3.534], [6.024, 6.496, 0.041], [3.495, 5.866, 8.656], [11.01, 8.145, 13.109], [9.646, 4.426, 0.886], [8.774, 5.808, 7.079], [7.345, 4.083, 12.754], [2.351, 9.618, 12.49]], "Se": [[7.957, 3.352, 7.595], [7.34, 11.7, 2.989], [4.461, 1.084, 9.382], [4.019, 11.436, 7.013], [7.22, 0.844, 11.456], [12.15, 1.633, 10.882], [5.506, 4.692, 9.844], [3.547, 4.184, 6.703], [9.927, 11.895, 10.54], [9.696, 4.75, 11.923], [2.878, 7.235, 2.602], [12.586, 6.077, 2.821], [11.319, 5.803, 7.657], [9.954, 0.697, 0.043], [8.368, 12.632, 7.425], [4.874, 9.731, 0.874], [5.91, 8.222, 4.209], [0.505, 11.879, 5.646], [2.066, 12.059, 10.063], [7.738, 1.829, 2.375], [10.326, 3.825, 4.662], [3.751, 5.223, 12.984], [5.086, 0.956, 4.461], [12.839, 12.077, 12.877], [6.077, 11.041, 9.611], [1.487, 1.071, 7.081], [13.283, 4.869, 12.617], [7.874, 11.153, 13.305], [5.292, 7.668, 7.904], [1.762, 8.665, 6.553], [10.616, 12.577, 4.736], [0.772, 4.109, 9.307]], "Si": [[2.41, 10.678, 5.647], [5.532, 2.293, 2.654], [8.883, 0.244, 5.556], [3.704, 3.885, 1.202], [9.55, 2.374, 6.297], [9.836, 11.145, 6.413], [11.829, 3.976, 6.401], [12.129, 0.701, 12.948], [7.197, 0.231, 3.926], [6.399, 6.763, 9.726], [2.261, 0.559, 9.17], [8.791, 12.963, 12.165], [1.495, 3.358, 7.264], [4.228, 9.015, 2.966], [0.674, 3.184, 0.198]]}}, "run_times": ["a learned potential's quench at 0.5 K/ps in LAMMPS, 4 melts to a run, 4 runs (400 to 401 atoms): 4,501 to 5,029 s each on 4 vCPUs (Intel Xeon).", "a learned potential's quench of 6 small cells in LAMMPS (82 atoms): 260 s on 4 vCPUs (AMD EPYC).", "r²SCAN-D3 relaxation, 6 runs (80 to 82 atoms): 63 to 196 s each on 16 vCPUs (AMD EPYC, Intel Xeon).", "r²SCAN-D3 single point, 6 runs (80 to 82 atoms): 12 to 20 s each on 16 vCPUs (AMD EPYC, Intel Xeon).", "HSE06 single point, 6 runs (80 to 82 atoms): 34 to 76 s each on 16 vCPUs (AMD EPYC, Intel Xeon)."]}